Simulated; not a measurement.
{"film": "amorphous In–Si–Zn oxide (In:Si:Zn = 3:1:2)", "defect": "one H in an oxygen vacancy", "series": "Single H atoms in oxygen vacancies in amorphous In–Si–Zn oxide (In:Si:Zn = 3:1:2), from site to site", "method": "Plane-wave PAW DFT in our DFT code, at the one k-point (¼, ¼, ¼) and at the film's own fixed lattice. r²SCAN found the structures, with the middle of a smooth cutoff at 330 eV in the searches and then at 540 eV. HSE06, DD-PBE0 and HISS are single points at those structures, at 510 eV. DD-PBE0 has 1/ε∞ = 0.282 of exact exchange, by the film's calculated ε∞, and HISS is a double range-separated hybrid. An even number of electrons was relaxed without spin, and then tested for a lower magnetic state in r²SCAN, but in the hybrids only at saddles with a narrow gap. \"HSE06, relaxed\" is no single point, but has each structure converged again in HSE06. At each charge DFT relaxed starting structures about the site, and for a full shell that stayed there a learned potential proposed more. The lowest form at the site was taken, which needn't be the lowest in the cell. Where hops were searched, it then settled, step by step, into any lower minimum that it reaches with its electrons kept, either over less than 0.2 eV or, if that minimum is no hop away, by a way no higher than its lowest hop. Values are for the settled form unless they say otherwise. Only forms with the H on metal were searched, and a hydroxyl beside trapped electrons may lie lower, as one did by 1.1 eV in r²SCAN in a cell of amorphous SnO₂. Further electrons count as the defect's if a metal within 4.2 Å of the H has a good share of them, so their trap may be a new bond beside it. Some starts at −1 moved metals, an O or the H by 1 to 3 Å to make room for one, and how fast such a form arises is unknown. The learned potential followed up only the first round of those starts, and only where that gave a new or lower form. A hop moves an O or H by over 1.5 Å to another site, or changes what an H is bonded to. It keeps any trapped electrons at every minimum and saddle on its way, and in r²SCAN has a barrier back of at least 0.15 eV. Its barrier is r²SCAN's highest saddle over the start, with no zero-point energy or correction for images. Where it has several, those within 0.1 eV of that one were tested too, and some lower ones, as where its prefactor is large. Its rate adds the waiting time over any of them that lengthens the wait by a quarter or more in some method. An untested one may still be the slowest. A rate is along that one way, and counts no time in any minimum but the start. A hop's end may fall further. A single hop may be undone, so these aren't the activation energies of diffusion. Climbing-image nudged elastic bands (NEBs) ran towards the likeliest neighbouring minima. A saddle was sought at each hump, and any that converged was relaxed down both sides, until saddles, or NEBs with no hump, joined the two ends, or a few rounds had run. The lowest hops found are given, with each sort of end in turn. Rates are from harmonic transition-state theory with quantum modes and no thermal expansion, times Skodje and Truhlar's tunnelling factor for a parabolic barrier. A prefactor is one saddle's rate divided by exp(−barrier/kT), so it includes the zero-point energy, which the barrier leaves out. Every method's rate has r²SCAN's prefactor, in which any other mode within 15 cm⁻¹ of zero counts as 15. The modes are the whole cell's, at the lower cutoff. Structures and charges are r²SCAN's. A metal counts as bonded to O and to H within 2.65 and 2.45 Å for In, 2.15 and 1.95 Å for Si and 2.5 and 2.25 Å for Zn. A bond to O is broken or made if it passes that by 0.15 Å on both sides. Coordinates are in Å from the O, the vacant site, the H or the middle of two H.", "film's_making": "The film is modelled by 6 cubic and periodic cells of 145 atoms, with no surface and no hydrogen of their own. They're fully oxidised (In at +3, Si at +4, Zn at +2), so no cation dopes them, and they have no carriers. A learned potential cooled each from a melt, at 30 K/ps from 1,900 to 700 K, at no pressure. Its cations began mixed at random, and cells so small can't show whether they would separate. r²SCAN relaxed the cells to zero pressure, though a cube keeps a shear stress, mostly of 1 to 2 GPa, and aged them: it put a vacancy (neutral, and +2) or a proton at each O, or a hydride beside each metal atom, relaxed, undid that and relaxed again, and kept forms that were over 0.04 eV lower with no O–O or metal–metal bond. A wider search can still find lower ones. A sputtered or ALD film isn't made so, and its structure may differ.", "known_errors": "A random sample of defects was repeated, across some tens of amorphous oxides of In or Sn with various other cations. At the same structures, 55 r²SCAN barriers differed in VASP by 0.04 eV (root mean square; 5% of their mean). Against the RPA at the same structures, 227 barriers differed by 14% of their mean in r²SCAN, 8% in HSE06, 7% in DD-PBE0 and 18% in HISS (root mean squares). On average r²SCAN's were 7% lower, and HISS's 7% higher. The following tests are of the same methods in amorphous In–Ga–Zn oxides, and not in this film. At 34 sites r²SCAN's search was repeated with twice the effort and another seed. Of their 50 lowest barriers, 37 stayed within 0.05 eV. The rest moved by a median of 24%, and three several-fold, mostly as the defect began in another form. At the full cutoff and with opposite finite differences, 12 hops' r²SCAN prefactors moved by 0.08 of a decade (root mean square; 20%), but the harmonic approximation itself wasn't tested. Converged again in cells eight times as large, in r²SCAN at the lower cutoff, 61 barriers moved by 0.10 eV (root mean square; 12% of their mean), and most where the defect rearranges the film widely. Nine more had saddles whose filled level lay over r²SCAN's conduction edge or within 0.3 eV of it, and at least four of those ionised. Even with their electrons kept at the defect, the nine fell by 25% on average (17% in HSE06 at those structures), and two by over 75%.", "lab_check": "Nothing that this method gives for defects in this film has been checked against measurements. Against six measured amorphous oxides with Sn or Mg, HSE06's gaps were on average 31% too narrow, and HISS's and DD-PBE0's 12 and 15% off (root mean squares). What follows is of the same method in oxides of In, Ga and Zn alone. We found no measured barrier or rate that is known to be this defect's, so these values are unchecked. Models of films' anneals and transistors' drift that were built on like calculations have missed their tests against measurements.", "cell": {"atoms": "In30 Si10 Zn20 O85", "side_Å": 12.24, "film's_density_g/cm³": 5.81}, "site": "cell 3, site 84 (In2Zn), an O that was chosen at random, apart from its cell's others", "charges": [{"charge": "+1", "start": {"vacant_O_site_in_the_perfect_film": {"its_metals_(and_how_many_O_each_has)": "Zn at 1.93 Å (5 O), In at 2.09 Å (6 O), In at 2.21 Å (5 O)", "Bader_charge_e": -1.3, "electron's_potential_energy_over_the_mean_at_O_eV": 0.85}, "hydrogen_is": "H on metal", "hydrogen": [{"nearest_O_Å": 2.788, "its_metals": "Zn at 1.72 Å (4 O), In at 2.04 Å (5 O)", "Bader_charge_e": -0.48}]}, "search": "36 relaxations at neighbouring places, 11 NEBs and 15 saddles", "ionising": "It can give electrons to the conduction band, as it becomes a hydroxyl. In r²SCAN the lowest such way found has its top 1.24 eV over the start. That is only an upper bound, and has no rate, since the band lies well over its true edge at this k-point.", "hops": [{"hop": "H moves among the metals", "saddles_on_the_way": 1, "H_moves_Å": [3.6], "film's_change": {"furthest_move": "Zn by 0.88 Å", "move_over_0.5_Å": "2 Zn and 3 O", "bonds_broken": "3 In–O and 2 Zn–O", "bonds_made": "2 In–O and 1 Zn–O"}, "saddle": {"its_unstable_mode_moves_most": "H", "hydrogen": [{"nearest_O_Å": 2.273, "its_metals": "Zn at 1.57 Å (4 O), Zn at 1.62 Å (4 O)", "Bader_charge_e": -0.39}], "atoms_within_3.5_Å_of_the_moving_H_xyz": "H 0.00 0.00 0.00; Zn -1.16 0.52 0.92; Zn 0.92 -0.81 -1.05; O 0.42 0.76 -2.10; O -0.97 -1.62 1.56; O 1.78 -1.66 0.58; O -0.09 2.40 1.03; In -0.44 2.36 -1.14; O -2.24 1.51 -0.65; O 2.67 0.76 1.58; O 2.89 -0.20 -1.43; Si 2.62 -0.86 1.75; O -2.90 0.44 1.78", "imaginary_wavenumber_cm⁻¹": 267}, "end": {"hydrogen_is": "H on metal", "hydrogen": [{"nearest_O_Å": 2.487, "its_metals": "Zn at 1.57 Å (3 O), Zn at 1.95 Å (4 O)", "Bader_charge_e": -0.39}]}, "end_over_the_start_eV": {"r²SCAN": 0.98, "HSE06": 0.95, "DD-PBE0": 0.93, "HISS": 0.91, "HSE06, relaxed": 0.95}, "barrier_eV": {"r²SCAN": 1.19, "HSE06": 1.15, "DD-PBE0": 1.14, "HISS": 1.1, "HSE06, relaxed": 1.16}, "barrier's_range_across_methods": {"eV": 0.09, "percent_of_their_mean": 8}, "zero-point_change_eV": 0.06, "rates": {"100 °C": {"prefactor_THz": 0.4, "log10_of_the_rate_per_second": {"r²SCAN": -4.4, "HSE06": -3.9, "DD-PBE0": -3.7, "HISS": -3.2, "HSE06, relaxed": -4.0}, "range_in_decades": 1.2, "H's_rate_over_D's": 0.9}, "250 °C": {"prefactor_THz": 0.66, "log10_of_the_rate_per_second": {"r²SCAN": 0.4, "HSE06": 0.7, "DD-PBE0": 0.9, "HISS": 1.3, "HSE06, relaxed": 0.7}, "range_in_decades": 0.9, "H's_rate_over_D's": 1.0}, "400 °C": {"prefactor_THz": 0.84, "log10_of_the_rate_per_second": {"r²SCAN": 3.0, "HSE06": 3.3, "DD-PBE0": 3.4, "HISS": 3.7, "HSE06, relaxed": 3.3}, "range_in_decades": 0.7, "H's_rate_over_D's": 1.1}}}, {"hop": "H moves among the metals", "saddles_on_the_way": 1, "H_moves_Å": [2.77], "film's_change": {"furthest_move": "Zn by 0.56 Å", "move_over_0.5_Å": "1 Zn"}, "saddle": {"its_unstable_mode_moves_most": "H", "hydrogen": [{"nearest_O_Å": 2.464, "its_metals": "Zn at 1.79 Å (4 O), In at 2.22 Å (5 O)", "Bader_charge_e": -0.43}], "atoms_within_3.5_Å_of_the_moving_H_xyz": "H 0.00 0.00 0.00; Zn -0.05 -1.38 -1.14; In -0.89 -1.34 1.53; O -2.26 -0.96 -0.20; O 0.66 -2.37 0.39; Zn -1.99 0.16 -1.75; O 2.69 0.56 0.47; O -1.95 1.91 -0.71; Zn 2.51 0.02 -1.55; Zn 1.72 2.02 1.41; O 1.04 -1.14 -2.71; Zn -2.94 0.68 0.81; O 1.94 2.08 -1.94", "imaginary_wavenumber_cm⁻¹": 234}, "end": {"hydrogen_is": "H on metal", "hydrogen": [{"nearest_O_Å": 2.55, "its_metals": "Zn at 1.68 Å (3 O), Zn at 1.71 Å (4 O)", "Bader_charge_e": -0.39}]}, "end_over_the_start_eV": {"r²SCAN": 0.81, "HSE06": 0.81, "DD-PBE0": 0.8, "HISS": 0.76, "HSE06, relaxed": 0.8}, "barrier_eV": {"r²SCAN": 1.26, "HSE06": 1.27, "DD-PBE0": 1.28, "HISS": 1.32, "HSE06, relaxed": 1.27}, "barrier's_range_across_methods": {"eV": 0.06, "percent_of_their_mean": 5}, "zero-point_change_eV": -0.03, "rates": {"100 °C": {"prefactor_THz": 61.0, "log10_of_the_rate_per_second": {"r²SCAN": -3.3, "HSE06": -3.4, "DD-PBE0": -3.5, "HISS": -4.1, "HSE06, relaxed": -3.4}, "range_in_decades": 0.8, "H's_rate_over_D's": 1.4}, "250 °C": {"prefactor_THz": 54.0, "log10_of_the_rate_per_second": {"r²SCAN": 1.6, "HSE06": 1.5, "DD-PBE0": 1.4, "HISS": 1.0, "HSE06, relaxed": 1.5}, "range_in_decades": 0.6, "H's_rate_over_D's": 1.3}, "400 °C": {"prefactor_THz": 51.0, "log10_of_the_rate_per_second": {"r²SCAN": 4.3, "HSE06": 4.2, "DD-PBE0": 4.1, "HISS": 3.8, "HSE06, relaxed": 4.2}, "range_in_decades": 0.5, "H's_rate_over_D's": 1.3}}}, {"hop": "from H on metal to a hydroxyl", "saddles_on_the_way": 2, "H_moves_Å": [3.9], "film's_change": {"furthest_move": "In by 1.56 Å", "move_over_0.5_Å": "1 In, 1 Zn and 2 O", "bonds_broken": "5 In–O and 1 Zn–O", "bonds_made": "4 In–O and 1 Zn–O"}, "saddle": {"its_unstable_mode_moves_most": "H", "hydrogen": [{"nearest_O_Å": 1.476, "its_metals": "In at 1.80 Å (4 O), In at 2.35 Å (5 O)", "Bader_charge_e": -0.04}], "atoms_within_3.5_Å_of_the_moving_H_xyz": "H 0.00 0.00 0.00; O -0.87 -1.17 0.22; In 1.68 0.40 -0.52; In -1.51 -0.62 -1.69; O 2.06 -1.80 -0.99; In 0.32 -2.91 -0.11; O 0.44 0.57 2.90; Zn -1.98 -1.24 1.88; O -0.62 2.90 0.46; O -2.97 0.67 -0.88; O 0.05 -1.15 -2.96; O 2.15 2.49 -0.07; O 3.17 -0.17 0.98; Zn 0.71 3.21 -1.06; Zn 0.14 2.44 2.49", "imaginary_wavenumber_cm⁻¹": 925}, "end": {"hydrogen_is": "a hydroxyl", "hydrogen": [{"nearest_O_Å": 1.035, "next_O_Å": 1.49, "between_those_O_Å": 2.51, "nearest_O's_metals": "Zn at 2.11 Å (5 O), In at 2.37 Å (6 O), In at 2.45 Å (6 O)", "Bader_charge_e": 0.62}], "trapped_electrons": {"of_the_highest_filled_level": "In with 4 O has 20% (and gains 0.65 e), In with 4 O has 15% (and gains 0.45 e)", "closest_of_those_metals": "In–In at 2.88 Å, against 3.21 in the perfect film"}}, "end_over_the_start_eV": {"r²SCAN": 0.47, "HSE06": 0.41, "DD-PBE0": 0.45, "HISS": 0.59, "HSE06, relaxed": 0.4}, "barrier_eV": {"r²SCAN": 1.7, "HSE06": 1.69, "DD-PBE0": 1.73, "HISS": 1.84, "HSE06, relaxed": 1.7}, "barrier's_range_across_methods": {"eV": 0.15, "percent_of_their_mean": 9}, "zero-point_change_eV": -0.04, "rates": {"100 °C": {"prefactor_THz": 1400.0, "log10_of_the_rate_per_second": {"r²SCAN": -7.8, "HSE06": -7.7, "DD-PBE0": -8.2, "HISS": -9.7, "HSE06, relaxed": -7.8}, "range_in_decades": 2.0, "H's_rate_over_D's": 2.1}, "250 °C": {"prefactor_THz": 970.0, "log10_of_the_rate_per_second": {"r²SCAN": -1.4, "HSE06": -1.3, "DD-PBE0": -1.7, "HISS": -2.7, "HSE06, relaxed": -1.4}, "range_in_decades": 1.4, "H's_rate_over_D's": 1.7}, "400 °C": {"prefactor_THz": 840.0, "log10_of_the_rate_per_second": {"r²SCAN": 2.2, "HSE06": 2.3, "DD-PBE0": 2.0, "HISS": 1.1, "HSE06, relaxed": 2.2}, "range_in_decades": 1.1, "H's_rate_over_D's": 1.5}}}]}], "note_on_the_runs": "A run of rough relaxations has up to four, with the time of all and the steps of the longest.", "run_times": ["rough r²SCAN relaxations of a search, in our DFT code, 9 runs (145 atoms): 400 to 2,622 s each on 4 vCPUs (AMD EPYC, Intel Xeon).", "rough r²SCAN bands, with their saddles and descents, in our DFT code, 11 runs (145 atoms): 532 to 6,311 s each on 4 vCPUs (AMD EPYC, Intel Xeon).", "r²SCAN saddle search and single point, in our DFT code, 4 runs (145 atoms): 192 to 291 s each on 8 vCPUs (AMD EPYC, Intel Xeon).", "single points in HSE06, DD-PBE0, HISS, with the search for lower states, in our DFT code, 4 runs (145 atoms): 462 to 1,091 s each on 16 vCPUs (AMD EPYC, Intel Xeon).", "HSE06 saddle search and single point, in our DFT code, 3 runs (145 atoms): 471 to 580 s each on 16 vCPUs (AMD EPYC).", "r²SCAN relaxation and single point, in our DFT code, 3 runs (145 atoms): 128 to 392 s each on 8 vCPUs (AMD EPYC, Intel Xeon).", "HSE06 relaxation and single point, in our DFT code (145 atoms): 562 s on 16 vCPUs (Intel Xeon).", "the whole cell's rough r²SCAN force constants, by finite differences, in our DFT code (145 atoms): 2,105 s on 16 vCPUs (AMD EPYC).", "the whole cell's rough r²SCAN force constants, by finite differences, in our DFT code, 3 runs (145 atoms): 131 to 133 s each on one H100.", "single points in HSE06, DD-PBE0, HISS, with the search for lower states, in our DFT code (145 atoms): 34 s on one H100.", "HSE06 relaxation and single point, in our DFT code, 2 runs (145 atoms): 23 to 24 s each on one H100.", "single points in HSE06, DD-PBE0, HISS, with the search for lower states, in our DFT code (145 atoms): 1,197 s on 32 vCPUs (AMD EPYC)."]}